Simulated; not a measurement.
{"series": "F at the Σ5 (310)[001] symmetric tilt boundary of fcc metals", "what_changes": "the host", "about": "These values are gathered from the members' own records, and the series may have further members that aren't given here. A pair of members is compared in the methods that have both. The methods disagree on it if two put it in opposite orders, each by more than any stated margin, and it's otherwise too close to tell if one is within that margin. Signs are counted likewise. A percentage is null where the mean size is within the margin. Agreement between methods doesn't show that they're right.", "quantities": [{"quantity": "segregation energy, in eV: the guest's lowest form at the boundary less its lowest in the bulk, so negative where it's bound", "methods_and_checks": ["r²SCAN relaxations, from a learned potential's search, with the other methods as single points on those structures, scaled to their own lattices. They're at 0 K, with one guest in a small periodic cell. In our tests on 14 cases in metals, twice the area moved the lowest segregation energy by 0.04 eV on average (6% of the mean size, and at most 0.20 eV), and the change in the work of separation by 0.05 eV on average (5% of the mean size, and at most 0.39 eV). Harder searches on other potentials found a form over 0.05 eV lower, in the bulk or at the boundary, in none of 40 random cases, and on the faces in 1 of 40. This sort missed its lab check, of segregation energies in metals. Differences between guests' enthalpies in one metal were off by 0.43 eV, or 139% of their measured size. The median of three of our higher-energy boundaries stood for a polycrystal. Ours is the lowest site's energy at 0 K, while a measurement is made hot, and averages over many sites."], "members": [{"member": "Al", "r²SCAN": -0.71, "PBEsol": -0.55, "RPBE": -0.56}, {"member": "Cu", "r²SCAN": -1.1, "PBEsol": -1.02, "RPBE": -0.94}, {"member": "Rh", "r²SCAN": -1.51, "PBEsol": -1.56, "RPBE": -1.33}, {"member": "Ir", "r²SCAN": -1.74, "PBEsol": -1.64, "RPBE": -1.65}, {"member": "Au", "r²SCAN": -0.25, "PBEsol": -0.38, "RPBE": -0.25}], "agreement": {"margin": 0.05, "all methods": {"on_each_member's_sign": {"agree": 5, "disagree": 0}, "on_each_pair's_order": {"agree": 10, "disagree": 0}}, "PBEsol against r²SCAN": {"on_each_member's_sign": {"agree": 5, "disagree": 0}, "on_each_pair's_order": {"agree": 10, "disagree": 0}, "mean_difference": 0.032, "mean_absolute_difference_as_percent_of_the_mean_size": 9.8, "mean_absolute_difference_in_changes_between_members_as_percent_of_their_mean_size": 19.3}, "RPBE against r²SCAN": {"on_each_member's_sign": {"agree": 5, "disagree": 0}, "on_each_pair's_order": {"agree": 10, "disagree": 0}, "mean_difference": 0.116, "mean_absolute_difference_as_percent_of_the_mean_size": 10.9, "mean_absolute_difference_in_changes_between_members_as_percent_of_their_mean_size": 11.4}}}, {"quantity": "change in the ideal work of separation, in eV for each guest, when the boundary is parted into two free faces, with the guest in its lowest form on or just under either face", "methods_and_checks": ["r²SCAN relaxations, from a learned potential's search, with the other methods as single points on those structures, scaled to their own lattices. They're at 0 K, with one guest in a small periodic cell. In our tests on 14 cases in metals, twice the area moved the lowest segregation energy by 0.04 eV on average (6% of the mean size, and at most 0.20 eV), and the change in the work of separation by 0.05 eV on average (5% of the mean size, and at most 0.39 eV). Harder searches on other potentials found a form over 0.05 eV lower, in the bulk or at the boundary, in none of 40 random cases, and on the faces in 1 of 40. This sort passed its lab check, of the sign of a guest's effect on cohesion in metals. Most of those measurements are loose, and the size of the change is unchecked."], "members": [{"member": "Al", "r²SCAN": -1.38, "PBEsol": -1.41, "RPBE": -1.53}, {"member": "Cu", "r²SCAN": -1.67, "PBEsol": -1.81, "RPBE": -1.6}, {"member": "Rh", "r²SCAN": -2.67, "PBEsol": -2.83, "RPBE": -2.69}, {"member": "Ir", "note": "A form on the faces that relaxed about 0.1 eV lower isn't counted, since in it the guest and another defect lie apart.", "r²SCAN": -3.4, "PBEsol": -3.65, "RPBE": -3.37}, {"member": "Au", "r²SCAN": -0.9, "PBEsol": -0.91, "RPBE": -0.91}], "agreement": {"margin": 0.05, "all methods": {"on_each_member's_sign": {"agree": 5, "disagree": 0}, "on_each_pair's_order": {"agree": 10, "disagree": 0}}, "PBEsol against r²SCAN": {"on_each_member's_sign": {"agree": 5, "disagree": 0}, "on_each_pair's_order": {"agree": 10, "disagree": 0}, "mean_difference": -0.118, "mean_absolute_difference_as_percent_of_the_mean_size": 5.9, "mean_absolute_difference_in_changes_between_members_as_percent_of_their_mean_size": 9.7}, "RPBE against r²SCAN": {"on_each_member's_sign": {"agree": 5, "disagree": 0}, "on_each_pair's_order": {"agree": 10, "disagree": 0}, "mean_difference": -0.016, "mean_absolute_difference_as_percent_of_the_mean_size": 2.8, "mean_absolute_difference_in_changes_between_members_as_percent_of_their_mean_size": 7.8}}}]}